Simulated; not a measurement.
{"formula": "Pd8SiP2", "space_group": "C2/m", "property": "Bader charges", "method": {"name": "r²SCAN, with Bader's analysis of the density", "program": "our DFT code", "known_error": "In our tests on over 100 crystals, our DFT code's and VASP's mean charges of an element differed by 0.01 e in the median, and by about 0.3 e at most, in perchlorates, where our DFT code's match a calculation with all the electrons."}, "notes": ["Sites are numbered by element in the order of the structure's list, and are given only where an element's atoms differ by 0.05 e or more.", "A Bader charge is not an oxidation state: in a salt it's usually smaller, and in an alloy it also counts how the atoms share the space.", "Our own script averages the atoms' charges, and gives any maximum of the density on a bond between two like atoms of a non-metal or metalloid to those atoms.", "Electrons between the atoms, as in an electride, count as an atom's unless the density has a maximum there."], "structure": {"cell": {"a": 14.422, "b": 4.037, "c": 5.839, "beta": 111.47}, "sites": [["Pd", "4i", 0.0895, 0, 0.4572], ["Pd", "4i", 0.1767, 0, 0.9752], ["Pd", "4i", 0.3045, 0, 0.6798], ["Pd", "4i", 0.4648, 0, 0.1936], ["Si", "2a", 0, 0, 0], ["P", "4i", 0.327, 0, 0.3128]], "relaxed_in": "r²SCAN", "starting_structure": "a guess, made by putting other elements into a known structure and scaling its cell"}, "values": {"mean_charges_e": {"Pd": -0.12, "Si": 0.83, "P": 0.05}, "charges_of_unlike_sites_e": {"Pd1": -0.13, "Pd2": -0.09, "Pd3": 0.02, "Pd4": -0.26}, "mean_basin_volumes_Å3": {"Pd": 15.3, "Si": 11.0, "P": 12.5}}, "ground_state": {"method": "r²SCAN", "program": "our DFT code", "energy_above_hull_meV_per_atom": 42, "magnetic_order": "none"}, "run_times": {"this_property": ["Our DFT code, r²SCAN single point with Bader charges (11 atoms, 560 k-points): 17 s on 16 vCPUs (AMD EPYC)."]}}